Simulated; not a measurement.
{"formula": "YPt5Ge", "space_group": "P4/mmm", "property": "Bader charges", "method": {"name": "r²SCAN, with Bader's analysis of the density", "program": "our DFT code", "known_error": "In our tests on over 100 crystals, our DFT code's and VASP's mean charges of an element differed by 0.01 e in the median, and by about 0.3 e at most, in perchlorates, where our DFT code's match a calculation with all the electrons."}, "notes": ["Sites are numbered by element in the order of the structure's list, and are given only where an element's atoms differ by 0.05 e or more.", "A Bader charge is not an oxidation state: in a salt it's usually smaller, and in an alloy it also counts how the atoms share the space.", "Our own script averages the atoms' charges, and gives any maximum of the density on a bond between two like atoms of a non-metal or metalloid to those atoms.", "Electrons between the atoms, as in an electride, count as an atom's unless the density has a maximum there.", "The values leave out spin–orbit coupling."], "values": {"mean_charges_e": {"Y": 1.81, "Pt": -0.52, "Ge": 0.8}, "charges_of_unlike_sites_e": {"Pt1": -0.62, "Pt2": -0.5}, "mean_basin_volumes_Å3": {"Y": 12.1, "Pt": 19.1, "Ge": 11.1}}, "structure": {"cell": {"a": 4.042, "c": 7.251}, "sites": [["Y", "1a", 0, 0, 0], ["Pt", "1c", 0.5, 0.5, 0], ["Pt", "4i", 0, 0.5, 0.2911], ["Ge", "1d", 0.5, 0.5, 0.5]], "relaxed_in": "r²SCAN", "starting_structure": "a guess, made by putting other elements into another crystal's structure, and relaxing or resizing it with learned potentials"}, "ground_state": {"method": "r²SCAN", "program": "our DFT code", "energy_above_hull_meV_per_atom": 0, "magnetic_order": "none"}, "run_times": {"this_property": ["Our DFT code, r²SCAN single point with Bader charges (7 atoms, 720 k-points): 21 s on 4 vCPUs (AMD EPYC)."]}}